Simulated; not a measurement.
{"series": "The size of Ru on a site of Al in crystals with a gap, at the charge 0", "what_changes": "the host", "about": "These values are gathered from the members' own records, and the series may have further members that aren't given here. A pair of members is compared in the methods that have both. The methods disagree on it if two put it in opposite orders, each by more than any stated margin, and it's otherwise too close to tell if one is within that margin. Signs are counted likewise. A percentage is null where the mean size is within the margin. Agreement between methods doesn't show that they're right.", "quantities": [{"quantity": "the relaxation volume, in Å³", "methods_and_checks": ["Plane-wave PAW DFT, from supercells' stresses, with each method on its own lattice. Against measurements, and as a share of their mean size, HSE06 missed the volumes of 12 dopants in Si, Ge, GaAs and diamond by 20% on average, the pressure shifts of 16 levels in Si, Ge, GaAs and InP by 19%, and the traceless dipoles of 6 defects in Si and diamond by 26%, with every clear sign right. Most of those levels' shifts are largely the band's own. No other host was checked, and so no oxide or nitride."], "members": [{"member": "wurtzite AlN", "HSE06": 4.3, "DD-r²SCAN": 4.7, "r²SCAN": 4.6}, {"member": "α-Al2O3", "HSE06": 6.3, "DD-r²SCAN": 6.5, "r²SCAN": 6.6}], "agreement": {"margin": 0.7, "all methods": {"on_each_member's_sign": {"agree": 2, "disagree": 0}, "on_each_pair's_order": {"agree": 1, "disagree": 0}}, "DD-r²SCAN against HSE06": {"on_each_member's_sign": {"agree": 2, "disagree": 0}, "on_each_pair's_order": {"agree": 1, "disagree": 0}, "mean_difference": 0.3, "mean_absolute_difference_as_percent_of_the_mean_size": 5.7, "mean_absolute_difference_in_changes_between_members_as_percent_of_their_mean_size": 10.0}, "r²SCAN against HSE06": {"on_each_member's_sign": {"agree": 2, "disagree": 0}, "on_each_pair's_order": {"agree": 1, "disagree": 0}, "mean_difference": 0.3, "mean_absolute_difference_as_percent_of_the_mean_size": 5.7, "mean_absolute_difference_in_changes_between_members_as_percent_of_their_mean_size": 0.0}}}]}